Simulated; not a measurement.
{"formula": "SrAg", "space_group": "Cmcm", "property": "plasma frequency and Fermi velocity", "method": {"name": "r²SCAN", "program": "The DFT code and BoltzTraP2 26.3.1", "known_error": "In our tests on 28 metals, its plasma frequencies missed the measured ones by 13% in the median and were mostly too high, most of all in the magnets Fe and FeSn, at 1.7 and 2.6 times the measured."}, "notes": ["BoltzTraP2 interpolated the bands from 268 irreducible k-points. The sums over the Fermi surface are at 300 K, without spin–orbit coupling. The plasma frequency is Drude's, unscreened. All electrons are taken to have one mean free path λ, which isn't calculated. Correlations that make electrons heavier are left out."], "values": {"plasma_frequency_eV": 4.4, "rms_fermi_velocity_1e5_m_per_s": 6.06, "resistivity_times_mean_free_path_1e-16_ohm_m2": 16.8, "lowest_plasma_frequency_eV": 3.82, "highest_plasma_frequency_eV": 5.17, "resistivity_times_mean_free_path_along_best_axis_1e-16_ohm_m2": 12.8, "resistivity_times_mean_free_path_along_worst_axis_1e-16_ohm_m2": 23.0}, "structure": {"cell": {"a": 4.459, "b": 11.905, "c": 4.769}, "sites": [["Sr", "4c", 0, 0.1399, 0.25], ["Ag", "4c", 0, 0.4317, 0.25]], "relaxed_in": "r²SCAN", "starting_structure": "a guess, made by putting other elements into another crystal's structure, and relaxing or resizing it with learned potentials"}, "ground_state": {"method": "r²SCAN", "program": "dft", "energy_above_hull_meV_per_atom": 0, "magnetic_order": "none"}, "notes_on_the_results": {"notes": ["The plasma frequency is 5.17 eV along c, 4.10 along a and 3.82 along b, with a root mean square of 4.40. On their own k-mesh, these sums have 0.64 states per eV and atom at the Fermi level.", "The resistivity times λ is 12.8 × 10⁻¹⁶ Ω m² along c, 17.7 along a and 23.0 along b, with a harmonic mean of 16.8."]}, "run_times": {"this_property": ["r²SCAN single point with band energies, 3 runs (4 atoms, 420 k-points): from 10 s (bands at 268 k-points) to 14 s (bands at 320 k-points) on 4 vCPUs (AMD EPYC), summing to 35 s.", "BoltzTraP2, band interpolation and Boltzmann transport, 2 runs (4 atoms, 4 bands): 8 s (268 irreducible k-points) and 10 s (116 irreducible k-points) on 4 vCPUs (AMD EPYC).", "Together these used 3.5 vCPU-minutes."]}}